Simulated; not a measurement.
{"property": "how strain changes a point defect's energies", "host": "β-Ga2O3", "formula": "Ga2O3", "defect": "In on a site of Ga", "symbol": "In_Ga", "method": "Plane-wave PAW DFT, in a supercell of 170 sites with one k-point away from Γ, Gaussian smearing of 0.01 eV and no symmetry, at 0 K and without vibrations, dispersion or spin–orbit coupling. Each charge starts from its own lowest site, structure and spin, which a search of many sites, rebonded shapes and random moves had found in r²SCAN and HSE06, without strain and with an older build. HSE06 relaxed the atoms to 0.005 eV/Å without strain, and to 0.01 at each strain of the series. DD-r²SCAN and r²SCAN each moved the atoms again, without strain. Each method has its own lattice and elastic constants, and its cutoff's middle is 510 eV in HSE06, 570 eV in DD-r²SCAN and 570 eV in r²SCAN. DD-r²SCAN is a dielectric-dependent global hybrid on r²SCAN, whose 26.5% of exact exchange is the inverse of r²SCAN's optical permittivity. G₀W₀ gives only the slope of the host's gap, on r²SCAN's orbitals and lattice and among 4×2×2 k-points, and warned that its gap or screening isn't converged. Each relaxed cell was searched for lower electronic states. A strained one starts from the unstrained structure and magnetic order, so another form may come lower under strain. Dipoles come from the stress less the perfect supercell's, averaged over the defect's own symmetry.", "known_error": "Against measurements, and as a share of their mean size, HSE06 missed the volumes of 12 dopants in Si, Ge, GaAs and diamond by 20% on average, the pressure shifts of 16 levels in Si, Ge, GaAs and InP by 19%, and the traceless dipoles of 6 defects in Si and diamond by 26%, with every clear sign right. Most of those levels' shifts are largely the band's own. No other host was checked, and so no oxide or nitride.", "definitions": "Strain and stress are positive in tension. The conventional cell's a lies along x and its b in the plane of x and y, and tensors are listed as xx, yy, zz, yz, xz and xy. The elastic dipole is minus the formation energy's slope in the strain, with the atoms' chemical potentials fixed. The relaxation volume is that energy's slope in the pressure, where 1 Å³ is 6.24 meV/GPa. It's the crystal's change of volume at a fixed number of sites. An atom's listed neighbours are only its nearest, and may leave out bonds that are over about a tenth longer. Under biaxial strain the crystal is a film on the named plane with a free face, and under uniaxial stress a bar along the named direction with free sides, both by linear elasticity. The values hold only for the printed form and its copies under the host's symmetry. Any form on an unlike site or along an unlike bond wasn't strained, though it can lie close in energy and have slopes of the other sign.", "notes": [], "host_crystal": {"space_group": "C2/m", "a_b_c_Å": {"HSE06": [12.279, 3.042, 5.808], "DD-r²SCAN": [12.163, 3.017, 5.77], "r²SCAN": [12.256, 3.04, 5.809]}, "β_in_HSE06_degrees": 103.8, "volume_per_atom_Å3": {"HSE06": 10.53, "DD-r²SCAN": 10.28, "r²SCAN": 10.51}, "bulk_modulus_GPa": {"HSE06": 181, "DD-r²SCAN": 197, "r²SCAN": 181}, "elastic_constants_in_HSE06_GPa": {"C11": 246, "C12": 127, "C13": 135, "C15": -19, "C22": 357, "C23": 81, "C25": 14, "C33": 358, "C35": 8, "C44": 52, "C46": 18, "C55": 76, "C66": 99}, "band_gap_eV": {"HSE06": 4.19, "DD-r²SCAN": 5.74, "r²SCAN": 3.02}, "gap_under_pressure_meV_per_GPa": {"HSE06": 46.3, "DD-r²SCAN": 44.7, "r²SCAN": 45.0, "G₀W₀": 53.8}}, "states": [{"charge": 0, "net_spin_μB": 0, "structure_in_HSE06": {"point_group_within_0.1_Å": "m", "in_words": "One In has 6 O at 2.08 to 2.20 Å, and lies on a site of Ga, which in the perfect crystal has 6 neighbours at a mean 2.00 Å.", "nearest_atoms_Å": ["In 0.00 0.00 0.00", "O -2.05 0.00 -0.34", "O 0.40 1.67 -1.20", "O 0.40 -1.67 -1.20", "O 2.01 0.00 0.77", "O -0.13 -1.61 1.48", "O -0.14 1.62 1.48"]}, "Bader_charges_and_volumes_in_HSE06": "In +2.01 e and 10.9 Å³; the perfect host's Ga +2.01 e and 7.7 Å³; the perfect host's O -1.34 e and 12.4 Å³", "elastic_dipole_eV": {"HSE06": [9.1, 11.1, 9.0, 0.0, 0.7, 0.0], "DD-r²SCAN": [9.7, 12.0, 9.7, 0.0, 0.8, 0.0], "r²SCAN": [9.0, 11.2, 9.0, 0.0, 0.7, 0.0]}, "relaxation_volume_Å3": {"HSE06": 8.5, "DD-r²SCAN": 8.4, "r²SCAN": 8.6}, "slopes_of_the_formation_energy": {"meV_per_%_of_biaxial_strain": {"(0 0 1)": {"HSE06": -148, "DD-r²SCAN": -156, "r²SCAN": -147}}, "meV_per_%_of_strain_under_uniaxial_stress": {"[1 0 0]": {"HSE06": -32, "DD-r²SCAN": -33, "r²SCAN": -30}}}}], "agreement_of_the_methods": "Each of the defect's volumes and slopes has 3 methods. Of the 3 that aren't close to zero, they agree on every sign, and their range is a median 6% of the largest size.", "series_in_HSE06": {"hydrostatic_pressure": {"volume_change_%": [-1.5, 0.0, 1.5], "pressure_GPa": [2.8, 0.0, -2.63], "band_gap_eV": [4.316, 4.19, 4.065], "charge_0": {"change_in_formation_energy_meV": [146, 0, -143], "mean_distance_from_In_to_its_6_nearest_O_Å": [2.126, 2.135, 2.143]}}, "biaxial_strain_on_(0 0 1)": {"strain_%": [-2.0, -1.0, 0.0, 1.0, 2.0], "stress_GPa": [-7.17, -3.62, 0.0, 3.62, 7.17], "volume_change_per_unit_strain": 1.39, "band_gap_eV": [4.386, 4.293, 4.19, 4.038, 3.861], "charge_0": {"change_in_formation_energy_meV": [293, 147, 0, -148, -294], "mean_distance_from_In_to_its_6_nearest_O_Å": [2.118, 2.126, 2.135, 2.143, 2.152]}}, "uniaxial_stress_along_[1 0 0]": {"strain_%": [-1.0, 0.0, 1.0], "stress_GPa": [-1.6, 0.0, 1.59], "volume_change_per_unit_strain": 0.39, "band_gap_eV": [4.221, 4.19, 4.157], "charge_0": {"change_in_formation_energy_meV": [32, 0, -32], "mean_distance_from_In_to_its_6_nearest_O_Å": [2.133, 2.135, 2.136]}}}, "run_times": ["HSE06 relaxation and search for lower states of the perfect supercell, in the DFT code (170 atoms): 29 s on one H200.", "HSE06 relaxation and search for lower states, in the DFT code (170 atoms): 27 s on one H200.", "HSE06 relaxations and searches for lower states under strain of the perfect supercell, in the DFT code, 2 runs (170 atoms): 53 to 57 s each on one H200.", "HSE06 relaxations and searches for lower states under strain of the perfect supercell, in the DFT code (170 atoms): 91 s on one H100.", "HSE06 relaxations and searches for lower states under strain, in the DFT code (170 atoms): 165 s on one H200.", "DD-r²SCAN relaxation and search for lower states of the perfect supercell, in the DFT code (170 atoms): 42 s on one H200.", "DD-r²SCAN relaxation and search for lower states, in the DFT code (170 atoms): 36 s on one H200.", "r²SCAN relaxation and search for lower states of the perfect supercell, in the DFT code (170 atoms): 139 s on 8 vCPUs (AMD EPYC).", "r²SCAN relaxation and search for lower states, in the DFT code (170 atoms): 143 s on 8 vCPUs (AMD EPYC)."]}